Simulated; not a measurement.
{"formula": "Ca2Pt5Ag5", "space_group": "Pmmm", "property": "orbital make-up of the electronic states", "method": {"name": "r²SCAN, with Löwdin's projections of the states", "program": "our DFT code", "known_error": "In our tests on 61 crystals, our DFT code and VASP agreed within 0.05 eV on a centre and 1 point on a share nine times in ten, but another choice of orbitals often changes a share by 10 to 60% of itself, and typically moves a centre by 0.1 eV, or by 0.3 for an early metal's d and 0.7 for a metal's p."}, "notes": ["Our DFT code projects the states on free atoms' orbitals, made orthogonal by Löwdin's method, and our own script averages over energy, so counts and shares are approximate.", "A shell's centre is the mean energy of the middle 80% of its filled states, over all its element's atoms, and its marks are the means around their 10% and 90% points. Its count includes its share of the bonds, so a formally empty shell has one too.", "Energies are from the Fermi level, and states are counted down to −12 eV. A shell may have gaps between its marks, so its centre is a mean and needn't be a level. Weight in a distant band can pull a mark far out, and the centre too.", "Densities of states are of both spins, and are converged to about 5%, except beside narrow peaks and in dips. Those at the Fermi level are averaged over about 0.1 eV, so beside a steep edge they take in its tail.", "The rest of the states lies in shells that aren't named, such as most elements' outer s, or in no orbital, as between the atoms. Most metals' empty p shells aren't projected on, so their neighbours' counts and shares take in part of that weight.", "The empty d shell of Ca is projected on for the shares, and not for the counts.", "The d shell of Ca is wide enough to take in part of the neighbours' states, so its weight at the Fermi level can be too high.", "These states are calculated without spin–orbit coupling, which would split Pt 5d."], "values": {"filled_shells": {"Pt 5d": {"electrons_per_atom": 9.2, "centre_eV": -2.78, "lower_mark_eV": -5.4, "upper_mark_eV": -1.0}, "Ag 4d": {"electrons_per_atom": 9.8, "centre_eV": -4.9, "lower_mark_eV": -6.0, "upper_mark_eV": -2.9}}, "states_at_the_fermi_level_per_eV_per_atom": 0.32, "mean_states_per_eV_per_atom_in_ranges_from_the_fermi_level": {"−1.5 to 0 eV": 0.71, "−0.3 to 0 eV": 0.32, "0 to 0.3 eV": 0.35, "0 to 1.5 eV": 0.37}, "shares_at_the_fermi_level_percent": {"Pt 5d": 54, "Ag 4d": 6, "Ca 3d": 6, "the rest": 35}, "states_at_the_fermi_level_per_eV_per_atom_of_its_element": {"Ca 3d": 0.11, "Pt 5d": 0.42, "Ag 4d": 0.044}}, "structure": {"cell": {"a": 4.531, "b": 5.427, "c": 9.386}, "sites": [["Ca", "1a", 0, 0, 0], ["Ca", "1g", 0, 0.5, 0.5], ["Pt", "1d", 0.5, 0, 0.5], ["Pt", "4v", 0.5, 0.2529, 0.256], ["Ag", "1f", 0.5, 0.5, 0], ["Ag", "2q", 0, 0, 0.3319], ["Ag", "2r", 0, 0.5, 0.1707]], "relaxed_in": "r²SCAN", "starting_structure": "a guess, made by putting other elements into a known structure and scaling its cell"}, "ground_state": {"method": "r²SCAN", "program": "our DFT code", "energy_above_hull_meV_per_atom": 161, "magnetic_order": "none"}, "notes_on_the_results": {"notes": ["Within 1.5 eV of the Fermi level the density of states, per eV and atom and averaged over about 0.1 eV, is highest (1.09) at −1.40 eV. Within 1.5 eV of the Fermi level it is lowest (0.32) at the Fermi level."]}, "run_times": {"this_property": ["Our DFT code, r²SCAN single point with density of states, 2 runs (12 atoms, 224 k-points, 1,260-point k-mesh for the density of states): 42 to 54 s each on 16 vCPUs (Intel Xeon).", "Of these, the runs added for the analysis of the shells (methods run: r²SCAN) used 11 vCPU-minutes.", "Of these, the runs added for the analysis of the Fermi level (methods run: r²SCAN) used 14 vCPU-minutes.", "A calculation may also rest on runs that weren't added for it."]}}